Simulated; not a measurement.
{"formula": "Ba3VS5", "space_group": "Pnma", "property": "phonon spectrum", "method": {"name": "harmonic phonons by finite displacements in r²SCAN+rVV10", "program": "The DFT code for the forces and phonopy 4.13 for the interpolation, with our own scripts for the force constants and sums", "known_error": "In our tests of r²SCAN on magnetic insulators, mostly with a U, the highest optical frequency at Γ, without any longitudinal shift, was typically 1% from the measured one and at worst 35% (17 crystals), and the entropy, which lacks the spins' part, up to 22% too low (4)."}, "notes": ["The force constants are from frozen waves at 8 distinct wavevectors, on a superlattice that is at least 17 Å across.", "The LO–TO splitting is from Born charges and ε∞ found by perturbation theory with PBEsol+U, on the crystal as relaxed in PBEsol+U, with a U of 2.4 eV on V, so the longitudinal modes and the highest frequency are less sure than the rest.", "The optical frequencies at Γ are without the shift of the longitudinal modes.", "The sums over the modes are given whether or not the crystal survives to each temperature, and leave out anharmonicity, thermal expansion and the spins' part.", "An instability between the calculated wavevectors could be missed, as could a weak one to a uniform strain.", "The Debye temperature is that of a Debye spectrum with the same mean frequency, and can lie far from the usual one, which rests on the sound waves.", "The dispersion's lines are in the reciprocal axes of the conventional cell, and run from Γ up to the wave that doubles the primitive cell. A point with * is interpolated, which is least sure for the lowest branches, and can make a real mode imaginary. At ζ = 0 the longitudinal modes have their shift for that direction. Only the lowest and the highest modes are listed, and … stands for the rest.", "Wavevectors q are in the reciprocal axes of the conventional cell.", "The remaining notes are on the crystal's structure and ground state.", "Without a U, the gap in r²SCAN+rVV10 of a compound with moments on an open d shell can be several times too narrow.", "r²SCAN+rVV10 can choose the wrong magnetic order, or give one to a crystal that really has none."], "values": {"has_imaginary_modes": false, "highest_frequency_cm-1": 503, "optical_frequencies_at_gamma_cm-1": [45, 46, 48, 54, 59, 59, 60, 63, 64, 65, 67, 70, 70, 70, 70, 70, 71, 71, 75, 77, 77, 78, 78, 79, 84, 85, 87, 92, 94, 96, 96, 100, 102, 107, 107, 112, 114, 114, 116, 117, 122, 122, 123, 125, 127, 129, 129, 129, 131, 131, 132, 133, 133, 136, 139, 141, 144, 145, 146, 148, 157, 158, 159, 161, 162, 162, 167, 169, 172, 174, 175, 184, 184, 184, 187, 188, 192, 195, 195, 196, 198, 198, 203, 204, 209, 209, 210, 214, 221, 399, 403, 407, 409, 444, 447, 449, 456, 458, 458, 474, 475, 488, 491, 492, 493], "highest_longitudinal_frequency_at_gamma_cm-1": 502, "frequencies_at_zone_boundary_cm-1": {"q = (1/2, 0, 0)": [29, 29, 30, 30, 50, 50, 54, 54, 60, 60, 61, 61, 63, 63, 68, 68, 71, 71, 72, 72, 72, 72, 76, 76, 78, 78, 84, 84, 87, 87, 90, 90, 93, 93, 106, 106, 109, 109, 112, 112, 114, 114, 116, 116, 125, 125, 125, 125, 130, 130, 130, 130, 131, 131, 138, 138, 140, 140, 140, 140, 146, 146, 154, 154, 159, 159, 161, 161, 171, 171, 172, 172, 175, 175, 182, 182, 188, 188, 193, 193, 196, 196, 199, 199, 206, 206, 207, 207, 209, 209, 218, 218, 403, 403, 408, 408, 448, 448, 457, 457, 460, 460, 474, 474, 490, 490, 493, 493], "q = (0, 1/2, 0)": [37, 37, 37, 37, 48, 48, 53, 53, 64, 64, 67, 67, 67, 67, 68, 68, 70, 70, 72, 72, 75, 75, 80, 80, 83, 83, 84, 84, 87, 87, 93, 93, 95, 95, 103, 103, 110, 110, 113, 113, 117, 117, 122, 122, 122, 122, 125, 125, 129, 129, 129, 129, 133, 133, 133, 133, 138, 138, 143, 143, 151, 151, 151, 151, 156, 156, 163, 163, 169, 169, 174, 174, 176, 176, 182, 182, 186, 186, 191, 191, 192, 192, 197, 197, 202, 202, 205, 205, 211, 211, 216, 216, 402, 402, 405, 405, 445, 445, 447, 447, 477, 477, 481, 481, 490, 490, 492, 492], "q = (0, 0, 1/2)": [40, 40, 41, 41, 54, 54, 56, 56, 60, 60, 63, 63, 64, 64, 67, 67, 72, 72, 72, 72, 75, 75, 76, 76, 80, 80, 86, 86, 92, 92, 94, 94, 98, 98, 101, 101, 109, 109, 111, 111, 112, 112, 120, 120, 121, 121, 124, 124, 128, 128, 130, 130, 130, 130, 132, 132, 136, 136, 136, 136, 152, 152, 152, 152, 162, 162, 169, 169, 171, 171, 176, 176, 179, 179, 181, 181, 182, 182, 192, 192, 197, 197, 199, 199, 201, 201, 203, 203, 211, 211, 216, 216, 403, 403, 406, 406, 447, 447, 451, 451, 457, 457, 475, 475, 485, 485, 502, 502], "q = (1/2, 1/2, 0)": [41, 41, 41, 41, 50, 50, 50, 50, 61, 61, 61, 61, 69, 69, 69, 69, 73, 73, 73, 73, 80, 80, 80, 80, 83, 83, 83, 83, 88, 88, 88, 88, 99, 99, 99, 99, 109, 109, 109, 109, 120, 120, 120, 120, 122, 122, 122, 122, 129, 129, 129, 129, 135, 135, 135, 135, 145, 145, 145, 145, 149, 149, 149, 149, 157, 157, 157, 157, 170, 170, 170, 170, 181, 181, 181, 181, 188, 188, 188, 188, 196, 196, 196, 196, 205, 205, 205, 205, 213, 213, 213, 213, 404, 404, 404, 404, 446, 446, 446, 446, 480, 480, 480, 480, 490, 490, 490, 490], "q = (1/2, 0, 1/2)": [45, 45, 47, 47, 52, 52, 53, 53, 57, 57, 60, 60, 65, 65, 66, 66, 69, 69, 73, 73, 78, 78, 79, 79, 83, 83, 84, 84, 91, 91, 94, 94, 95, 95, 100, 100, 110, 110, 111, 111, 116, 116, 117, 117, 118, 118, 124, 124, 127, 127, 131, 131, 131, 131, 134, 134, 134, 134, 136, 136, 153, 153, 153, 153, 155, 155, 165, 165, 172, 172, 175, 175, 180, 180, 181, 181, 187, 187, 187, 187, 198, 198, 200, 200, 202, 202, 206, 206, 212, 212, 215, 215, 404, 404, 406, 406, 448, 448, 451, 451, 457, 457, 475, 475, 486, 486, 502, 502], "q = (0, 1/2, 1/2)": [47, 47, 48, 48, 49, 49, 55, 55, 57, 57, 62, 62, 66, 66, 71, 71, 72, 72, 76, 76, 77, 77, 81, 81, 83, 83, 87, 87, 95, 95, 97, 97, 98, 98, 105, 105, 107, 107, 113, 113, 117, 117, 118, 118, 120, 120, 123, 123, 125, 125, 128, 128, 130, 130, 132, 132, 133, 133, 134, 134, 152, 152, 152, 152, 160, 160, 163, 163, 165, 165, 177, 177, 180, 180, 181, 181, 187, 187, 188, 188, 194, 194, 196, 196, 204, 204, 204, 204, 212, 212, 213, 213, 402, 402, 406, 406, 445, 445, 449, 449, 469, 469, 470, 470, 492, 492, 499, 499], "q = (1/2, 1/2, 1/2)": [50, 50, 50, 50, 52, 52, 52, 52, 60, 60, 60, 60, 65, 65, 65, 65, 75, 75, 75, 75, 79, 79, 79, 79, 90, 90, 90, 90, 92, 92, 92, 92, 101, 101, 101, 101, 111, 111, 111, 111, 118, 118, 118, 118, 119, 119, 119, 119, 127, 127, 127, 127, 130, 130, 130, 130, 136, 136, 136, 136, 152, 152, 152, 152, 158, 158, 158, 158, 172, 172, 172, 172, 182, 182, 182, 182, 189, 189, 189, 189, 193, 193, 193, 193, 206, 206, 206, 206, 212, 212, 212, 212, 404, 404, 404, 404, 448, 448, 448, 448, 470, 470, 470, 470, 496, 496, 496, 496]}, "dispersion_cm-1": {"(ζ, 0, 0)": {"ζ = 0": [0, 0, 0, 45, 46, 48, 54, 59, 59, 60, 63, 64, 65, 67, 70, 70, 70, "…", 475, 488, 491, 492, 493], "ζ = 1/4*": [15, 16, 28, 41, 42, 48, 53, 57, 58, 60, 63, 64, 66, 68, 68, "…", 475, 488, 491, 492, 493], "ζ = 1/2": [29, 29, 30, 30, 50, 50, 54, 54, 60, 60, 61, 61, 63, 63, 68, 68, 71, 71, 72, 72, 73, 73, 76, 76, 78, 78, 84, 84, 87, 87, "…", 457, 457, 460, 460, 474, 474, 490, 490, 493, 493]}, "(0, ζ, 0)": {"ζ = 0": [0, 0, 0, 45, 46, 48, 54, 59, 59, 60, 63, 64, 65, 67, 70, 70, 70, "…", 486, 488, 491, 492, 493], "ζ = 1/4*": [19, 20, 39, 46, 47, 48, 55, 55, 56, 60, 61, 65, 66, 69, 69, "…", 485, 490, 490, 491, 493], "ζ = 1/2": [37, 37, 37, 37, 48, 48, 53, 53, 64, 64, 67, 67, 67, 67, 68, 68, 70, 70, 72, 72, 75, 75, 80, 80, 83, 83, 84, 84, 87, 87, "…", 447, 447, 477, 477, 481, 481, 489, 489, 492, 492]}, "(0, 0, ζ)": {"ζ = 0": [0, 0, 0, 45, 46, 48, 54, 59, 59, 60, 63, 65, 65, 67, 70, 70, 70, "…", 475, 488, 491, 493, 502], "ζ = 1/4*": [21, 22, 38, 47, 50, 50, 55, 57, 59, 60, 63, 64, 64, 66, 67, "…", 475, 487, 487, 499, 503], "ζ = 1/2": [40, 40, 41, 41, 54, 54, 56, 56, 60, 60, 63, 63, 65, 65, 67, 67, 72, 72, 72, 72, 75, 75, 76, 76, 79, 79, 86, 86, 92, 92, "…", 451, 451, 457, 457, 475, 475, 485, 485, 502, 502]}}, "density_of_states": {"bin_width_cm-1": 40, "percent_of_modes": [1, 21, 18, 20, 17, 7, 0, 0, 0, 0, 4, 7, 4]}, "mean_frequency_cm-1": 173, "mean_frequency_by_element_cm-1": {"Ba": 83, "V": 292, "S": 203}, "debye_temperature_of_the_mean_frequency_K": 332, "widest_gap_cm-1": 176, "branch_groups": [{"branches": 92, "range_cm-1": [0, 223], "kinetic_energy_percent": {"S": 54, "Ba": 39}}, {"branches": 4, "range_cm-1": [399, 409], "kinetic_energy_percent": {"S": 97}}, {"branches": 12, "range_cm-1": [444, 503], "kinetic_energy_percent": {"S": 56, "V": 44}}], "zero_point_energy_meV_per_atom": 32.2, "vibrational_free_energy_meV_per_atom": {"50 K": 31, "100 K": 26, "200 K": 5, "298 K": -28, "600 K": -169, "1000 K": -416}, "vibrational_entropy_J_per_K_mol_atoms": {"50 K": 5.0, "100 K": 13.9, "200 K": 27.1, "298 K": 36.0, "600 K": 52.7, "1000 K": 65.3}, "isochoric_heat_capacity_J_per_K_mol_atoms": {"50 K": 9.1, "100 K": 16.4, "200 K": 21.3, "298 K": 23.0, "600 K": 24.4, "1000 K": 24.7}, "isochoric_specific_heat_at_298_K_J_per_g_K": 0.333, "mean_on_site_force_constant_N_per_m": {"Ba": 66, "V": 338, "S": 105}, "rms_displacement_along_one_axis_at_298_K_Å": {"Ba": 0.109, "V": 0.09, "S": 0.116}, "rms_displacement_along_one_axis_at_0_K_Å": {"Ba": 0.041, "V": 0.043, "S": 0.059}, "rms_displacement_by_axis_at_298_K_Å": {"Ba": {"a": 0.109, "b": 0.102, "c": 0.117}, "V": {"a": 0.097, "b": 0.086, "c": 0.088}, "S": {"a": 0.116, "b": 0.115, "c": 0.117}}}, "structure": {"cell": {"a": 11.946, "b": 9.568, "c": 8.63}, "sites": [["Ba", "4c", 0.0216, 0.25, 0.1078], ["Ba", "8d", 0.1817, 0.0205, 0.587], ["V", "4c", 0.4048, 0.25, 0.8088], ["S", "4c", 0.2247, 0.25, 0.8633], ["S", "4c", 0.2646, 0.25, 0.3215], ["S", "4c", 0.4929, 0.25, 0.0281], ["S", "8d", 0.0526, 0.559, 0.1841]], "relaxed_in": "r²SCAN+rVV10", "starting_structure": "a guess, made by putting other elements into another crystal's structure, and relaxing or resizing it with learned potentials"}, "ground_state": {"method": "r²SCAN+rVV10", "program": "dft", "energy_above_hull_meV_per_atom": 0, "magnetic_order": "antiferromagnetic"}, "notes_on_the_results": {"notes": ["The zone's boundary is listed only where a wave doubles the cell. The softest mode there has 72% of its kinetic energy on Ba and 22% on S, and moves the atoms mostly along c. Ba moves furthest.", "The forces are those of its calculated antiferromagnetic order at 0 K."]}, "run_times": {"this_property": ["r²SCAN+rVV10 single point, 137 runs (spin-polarised): from 71 s (36 atoms, 64 k-points) to 7.7 min (72 atoms, 32 k-points) on 16 vCPUs (AMD EPYC), summing to 9.5 h.", "PBEsol+U single point, 4 runs (36 atoms, spin-polarised): from 14 s (12 k-points) to 41 s (64 k-points) on 16 vCPUs (AMD EPYC), summing to 94 s.", "PBEsol+U search for the lowest filling of the orbitals (36 atoms, 4 k-points, spin-polarised, light settings): 2.9 min on 4 vCPUs (AMD EPYC).", "PBEsol+U relaxation (36 atoms, 24 k-points, spin-polarised, 6 steps): 50 s on 16 vCPUs (AMD EPYC).", "PBEsol+U single point with band energies, 2 runs (36 atoms, 54 k-points, spin-polarised): 63 s (bands at 41 k-points) and 84 s (bands at 77 k-points) on 16 vCPUs (AMD EPYC).", "PBEsol+U DFPT permittivity and Born charges with their ground state (36 atoms, 24 k-points, further k-points of its own for the field's response, spin-polarised): 4.6 min on 16 vCPUs (AMD EPYC).", "phonopy, phonon spectrum and thermal properties from given force constants (36 atoms): 5 s on 4 vCPUs (AMD EPYC).", "phonopy, phonon density of states from given force constants (36 atoms): 2 s on 4 vCPUs (AMD EPYC).", "phonopy, phonon dispersion from given force constants (36 atoms): 2 s on 4 vCPUs (AMD EPYC).", "Together these used 155 vCPU-hours."]}}